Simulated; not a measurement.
{"formula": "Y2Ni4Ge3P", "space_group": "P4mm", "property": "orbital make-up of the electronic states", "method": {"name": "r²SCAN, with Löwdin's projections of the states", "program": "our DFT code", "known_error": "In our tests on 61 crystals, our DFT code and VASP agreed within 0.05 eV on a centre and 1 point on a share nine times in ten, but another choice of orbitals often changes a share by 10 to 60% of itself, and typically moves a centre by 0.1 eV, or by 0.3 for an early metal's d and 0.7 for a metal's p."}, "notes": ["Our DFT code projects the states on free atoms' orbitals, made orthogonal by Löwdin's method, and our own script averages over energy, so counts and shares are approximate.", "A shell's centre is the mean energy of the middle 80% of its filled states, over all its element's atoms, and its marks are the means around their 10% and 90% points. Its count includes its share of the bonds, so a formally empty shell has one too.", "Energies are from the Fermi level, and states are counted down to −12 eV, or −17 for Y 4d, Ge 4s, Ge 4p and P 3p. A shell may have gaps between its marks, so its centre is a mean and needn't be a level. Weight in a distant band can pull a mark far out, and the centre too.", "Densities of states are of both spins, and are converged to about 5%, except beside narrow peaks and in dips. Those at the Fermi level are averaged over about 0.1 eV, so beside a steep edge they take in its tail.", "The rest of the states lies in shells that aren't named, such as most elements' outer s, or in no orbital, as between the atoms. Most metals' empty p shells aren't projected on, so their neighbours' counts and shares take in part of that weight.", "The d shell of Y is wide enough to take in part of the neighbours' states, so its weight in the filled states and at the Fermi level can be too high."], "values": {"filled_shells": {"Y 4d": {"electrons_per_atom": 2.2, "centre_eV": -2.94, "lower_mark_eV": null, "upper_mark_eV": -0.3}, "Ni 3d": {"electrons_per_atom": 8.9, "centre_eV": -2.16, "lower_mark_eV": -3.8, "upper_mark_eV": -0.7}, "Ge 4s": {"electrons_per_atom": 1.4, "centre_eV": -9.45, "lower_mark_eV": -11.3, "upper_mark_eV": -5.0}, "Ge 4p": {"electrons_per_atom": 3.1, "centre_eV": -3.72, "lower_mark_eV": -6.7, "upper_mark_eV": -1.2}, "P 3p": {"electrons_per_atom": 3.8, "centre_eV": -4.85, "lower_mark_eV": -6.9, "upper_mark_eV": -1.7}}, "states_at_the_fermi_level_per_eV_per_atom": 0.53, "mean_states_per_eV_per_atom_in_ranges_from_the_fermi_level": {"−1.5 to 0 eV": 0.76, "−0.3 to 0 eV": 0.68, "0 to 0.3 eV": 0.41, "0 to 1.5 eV": 0.29}, "shares_at_the_fermi_level_percent": {"Ni 3d": 49, "Y 4d": 22, "Ge 4p": 17, "P 3p": 3, "Ge 4s": 2, "the rest": 6}, "states_at_the_fermi_level_per_eV_per_atom_of_its_element": {"Y 4d": 0.58, "Ni 3d": 0.65, "Ge 4s": 0.037, "Ge 4p": 0.3, "P 3p": 0.19}}, "structure": {"cell": {"a": 3.989, "c": 9.671}, "sites": [["Y", "1a", 0, 0, 0], ["Y", "1b", 0.5, 0.5, 0.4921], ["Ni", "2c", 0.5, 0, 0.2349], ["Ni", "2c", 0.5, 0, 0.7497], ["Ge", "1a", 0, 0, 0.3653], ["Ge", "1a", 0, 0, 0.624], ["Ge", "1b", 0.5, 0.5, 0.8729], ["P", "1b", 0.5, 0.5, 0.1274]], "relaxed_in": "r²SCAN", "starting_structure": "a guess, made by putting other elements into another crystal's structure, and relaxing or resizing it with learned potentials"}, "ground_state": {"method": "r²SCAN", "program": "our DFT code", "energy_above_hull_meV_per_atom": 4, "magnetic_order": "none"}, "notes_on_the_results": {"notes": ["Part of Y 4d lies far down, among the s bands, which pull its lower mark down to −8.8 eV, so that isn't given as a value.", "Within 1.5 eV of the Fermi level the density of states, per eV and atom and averaged over about 0.1 eV, is highest (1.23) at the lower end of that range. Within 1.5 eV of the Fermi level it is lowest (0.15) at +1.30 eV."]}, "run_times": {"this_property": ["Our DFT code, r²SCAN single point with density of states (10 atoms, 324 k-points, 2,023-point k-mesh for the density of states): 28 s on 16 vCPUs (AMD EPYC)."]}}